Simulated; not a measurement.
{"formula": "Ca4V2O9", "space_group": "P-3c1", "property": "elastic stiffness", "method": {"name": "r²SCAN, from the stresses under strains of about 1% with the atoms relaxed, at 0 K", "program": "dft", "known_error": "In our tests of r²SCAN on semiconductors and insulators without moments, the bulk modulus was typically 6% from the measured one (167 crystals), and the shear modulus 4%, mostly too high (57)."}, "notes": ["The constants are the independent ones, in Voigt's notation, with x along a and y in the plane of a and b.", "The remaining notes are on the crystal's structure and ground state.", "In our tests on thirteen oxides of pentavalent V, the gap in r²SCAN was from 13% narrower than the measured one to 30% wider, and more often wider."], "caution": "Some of these results are doubtful; see the notes after them.", "values": {"bulk_modulus_GPa": null, "shear_modulus_GPa": null, "young_modulus_GPa": null, "poisson_ratio": null, "elastically_stable": false, "elastic_constants_GPa": {"C11": 233, "C12": 131, "C13": 61.3, "C33": 193, "C44": 8.7, "C14": 23.7}, "density_g_per_cm3": 3.61}, "structure": {"cell": {"a": 5.496, "c": 14.283}, "sites": [["Ca", "4d", "1/3", "2/3", 0.0305], ["Ca", "4d", "1/3", "2/3", 0.3034], ["V", "4c", 0, 0, 0.1477], ["O", "6f", 0.2563, 0, 0.25], ["O", "12g", 0.0434, 0.3079, 0.9093]], "relaxed_in": "r²SCAN", "starting_structure": "a guess, made by putting other elements into a known structure and scaling its cell"}, "ground_state": {"method": "r²SCAN", "program": "dft", "energy_above_hull_meV_per_atom": 125, "magnetic_order": "none"}, "notes_on_the_results": {"notes": ["The crystal is mechanically unstable, and has no moduli: a strain in the proportions ε₁ = −0.2, ε₂ = 0.2, ε₄ = 1 lowers its energy. That strain's stiffness is so near zero that a small error could reverse this."]}, "run_times": {"this_property": ["r²SCAN relaxation in a fixed cell for the elastic constants, 5 runs (30 atoms, 54 k-points): from 11 s (2 steps) to 32 s (6 steps) on 16 vCPUs (AMD EPYC), summing to 2.0 min."]}}